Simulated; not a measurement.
{"series": "Adsorption of BCl3 on NHx-ended nitrides, beyond DFT", "what_changes": "the nitride", "about": "These values are gathered from the members' own records, and the series may have further members that aren't given here. A pair of members is compared in the methods that have both. The methods disagree on it if two put it in opposite orders, each by more than any stated margin, and it's otherwise too close to tell if one is within that margin. Signs are counted likewise. A percentage is null where the mean size is within the margin. Agreement between methods doesn't show that they're right.", "quantities": [{"quantity": "adsorption energy, in eV", "methods_and_checks": ["Plane-wave PAW DFT, with one adsorbate in a periodic slab's cell. A learned potential proposed the poses, r²SCAN+rVV10 relaxed the best, and the other functionals took its lowest structure, which they relaxed again on metals and left as it was elsewhere, so another form may be lower in them. Each value is for the lowest structure found in which the adsorbate stays whole, counted from the clean slab and the free adsorbate, and is negative for binding. A member that reacted in every start, or in effect in its lowest structure, is missing. Reactions weren't searched for and no barrier was calculated, so a member with no remark on a lower product may be only metastable too. Members can also differ in their cell, as each one's coverage shows, and unlike surfaces in their slab's thickness and in how fully they're ended. The methods beyond DFT are single points on r²SCAN+rVV10's structures. The RPA takes the whole slab and PBEsol's orbitals, and rSE adds renormalised single excitations. A CCSD(T)-corrected value is RPA+rSE's on the slab, or failing that r²SCAN+rVV10's, plus CCSD(T)'s difference from it on a capped cluster."], "members": [{"member": "β-Si₃N₄(0001) with 6.0 NH₂ and 6.0 NH per nm²", "note": "0.7 per nm²; B bonded to the surface's N at 1.57 Å, hydrogen-bonded; in r²SCAN+rVV10 its class is unchecked against measurements; in CCSD(T) its class is unchecked against measurements", "CCSD(T)-corrected": -1.64, "RPA+rSE": -1.59, "RPA": -1.51, "r²SCAN+rVV10": -1.67, "rev-vdW-DF2": -1.53, "RPBE-D3": -1.55, "HSE06-D3": -1.82, "ωB97M-V": -1.73}, {"member": "TiN(111), with a full layer of NH in the places of the next N", "note": "1.1 per nm²; B bonded to the surface's N at 1.49 Å, hydrogen-bonded, with 1 N–H bond of the slab opened; in r²SCAN+rVV10 its class is unchecked against measurements; in RPA its class is unchecked against measurements", "RPA": -1.01, "r²SCAN+rVV10": -1.26, "rev-vdW-DF2": -1.17, "vdW-DF2": -0.61}], "agreement": {"margin": 0.05, "all methods": {"on_each_member's_sign": {"agree": 2, "disagree": 0}, "on_each_pair's_order": {"agree": 1, "disagree": 0}}, "r²SCAN+rVV10 against RPA": {"on_each_member's_sign": {"agree": 2, "disagree": 0}, "on_each_pair's_order": {"agree": 1, "disagree": 0}, "mean_difference": -0.205, "mean_absolute_difference_as_percent_of_the_mean_size": 16.3, "mean_absolute_difference_in_changes_between_members_as_percent_of_their_mean_size": 18.0}, "rev-vdW-DF2 against RPA": {"on_each_member's_sign": {"agree": 2, "disagree": 0}, "on_each_pair's_order": {"agree": 1, "disagree": 0}, "mean_difference": -0.09, "mean_absolute_difference_as_percent_of_the_mean_size": 7.1, "mean_absolute_difference_in_changes_between_members_as_percent_of_their_mean_size": 28.0}}}]}